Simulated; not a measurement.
{"formula": "Mg6IrGa2", "space_group": "P-62m", "property": "Bader charges", "method": {"name": "r²SCAN, with Bader's analysis of the density", "program": "our DFT code", "known_error": "In our tests on over 100 crystals, our DFT code's and VASP's mean charges of an element differed by 0.01 e in the median, and by about 0.3 e at most, in perchlorates, where our DFT code's match a calculation with all the electrons."}, "notes": ["A Bader charge is not an oxidation state: in a salt it's usually smaller, and in an alloy it also counts how the atoms share the space.", "Our own script averages the atoms' charges, and gives any maximum of the density on a bond between two like atoms of a non-metal or metalloid to those atoms.", "Electrons between the atoms, as in an electride, count as an atom's unless the density has a maximum there.", "The values leave out spin–orbit coupling."], "values": {"mean_charges_e": {"Mg": 1.48, "Ir": -4.07, "Ga": -2.41}, "mean_basin_volumes_Å3": {"Mg": 7.1, "Ir": 46.2, "Ga": 39.9}}, "structure": {"cell": {"a": 7.807, "c": 3.187}, "sites": [["Mg", "3f", 0.3676, 0, 0], ["Mg", "3g", 0.7291, 0, 0.5], ["Ir", "1a", 0, 0, 0], ["Ga", "2d", "1/3", "2/3", 0.5]], "relaxed_in": "r²SCAN", "starting_structure": "a guess, made by putting other elements into a known structure and scaling its cell"}, "ground_state": {"method": "r²SCAN", "program": "our DFT code", "energy_above_hull_meV_per_atom": 36, "magnetic_order": "none"}, "run_times": {"this_property": ["Our DFT code, r²SCAN single point with Bader charges (9 atoms, 784 k-points): 29 s on 4 vCPUs (AMD EPYC)."]}}